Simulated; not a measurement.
{"material": "Im-3m Nb(100) on Pna2₁ ZnGeN₂(010)", "family": "metals on semiconductors and insulators", "design": {"substrate": "ZnGeN2", "film": "Nb", "fit": 1}, "method": "One abrupt interface between two stoichiometric slabs in vacuum, at 0 K, with the film strained to the substrate. Indices are on the axes of each space group's standard setting. Each crystal was relaxed beforehand in r²SCAN+rVV10 in VASP. The learned potential PET-MAD ranked its faces and endings, and with D3 chose the arrangement, and but for magnetic metals and some other magnets set the film's thinning and inner displacements and each slab's far face, which DFT holds as they are. r²SCAN+rVV10 in our DFT code (PAW, 480 eV, dipole correction) relaxed up to 6 Å on each side of the interface, and the same atoms of each slab alone, for up to three pairs of endings. The values are those of the pair with the highest work of separation less the cost of its two cuts, which is the potential's less what the bare slabs gain in DFT. Band edges are those of the unstrained bulk crystals in HSE06, plus any spin–orbit shift from r²SCAN in VASP, lined up by the atoms' potentials in each slab's middle, and followed to the interface along any field there.", "check_against_measurements": {"summary": "The barriers were compared with published measurements on 249 pairs, whatever face was measured and with a pair's two barriers related by its measured gap, and were 0.45 eV off for electrons and 0.53 for holes (root mean square), with the largest misses on wide gaps. Their differences between two substrates under one metal beat predicting none, though for electrons only narrowly without the gaps of over 5 eV, but those between two metals on one substrate didn't: they were 0.44 eV off against 0.38, though 70% of those measured at 0.2 eV or more had the right sign. The works were compared with those of 62 pairs, mostly from liquid drops on ceramics or glass and then raised by 28% (the median by which the solid metals' calculated surface energies exceed their liquids' measured surface tensions), and were 0.76 J/m² too high on average, most of all on nitrides, SiC and diamond, and their differences were worse than predicting none (1.04 against 0.54 J/m²). The dipole is unchecked. Where two metals' barriers were calculated to differ by 0.65 eV or more, the measured difference was typically a third of that, so a ranking of metals is the calculation's, and may not hold in real contacts. The 25 electron barriers that were calculated at 0.6 eV or less, with 1.5 eV or more for holes, were 0.5 eV too low on average. About a fifth of the library was added after this comparison: most of its magnets, ordered alloys and semimetals, every crystal of over 24 atoms, and those with Pr, Nd or a noble gas. Eleven electron barriers with those metals, seven of them Cr's, were then 0.77 eV off, or 0.43 without Cr on BN, which was 2.2 eV too low. Three more were stopped unfinished.", "properties": {"electron barrier": {"bar": "missed, with an error in a change of substrate of 0.63 eV, against a bar of 0.40 and 1.31 for predicting no change", "least_change_taken_as_resolved": "0.65 eV"}, "hole barrier": {"bar": "missed, with an error in a change of substrate of 0.80 eV, against a bar of 0.40 and 1.71 for predicting no change", "least_change_taken_as_resolved": "0.8 eV"}}, "failed": {"a barrier's change between two metals on one substrate": "an error of 0.44 eV, against a bar of 0.40 and 0.38 for predicting no change", "work of separation": "an error in a change of 1.04 J/m², against a bar of 0.45 and 0.54 for predicting no change"}}, "known_limit": "Against measurements of liquid metals on crystals with a gap, this method's works of separation did worse than predicting no change. They are those of ideal, clean faces, and can be many times the measured ones, above all on diamond, SiC and nitrides.", "warnings": ["Nothing tests how far the two crystals would react in time, or whether this interface could be grown. Other faces, endings or oxygen contents can give very different values."], "substrate": {"formula": "ZnGeN2", "space_group": "Pna2_1", "lattice_lengths_A": [5.439, 6.42, 5.182], "face": "(010)", "cells_in_the_ending": 1, "outer_planes_before_relaxing": "ZnGeN₂, ZnGeN₂ at 1.7 Å", "on_the_relaxed_bare_face": "each element's outermost atom lies at a depth of 0.0 Å for N, 0.3 Å for Zn and 0.4 Å for Ge", "hse06_gap_eV": 3.26, "r2scan_rvv10_gap_without_spin_orbit_coupling_eV": 2.27, "spin_orbit_coupling_included": true, "bare_ionisation_energy_eV": 6.96, "bare_electron_affinity_eV": 3.7}, "film": {"formula": "Nb", "space_group": "Im-3m", "lattice_lengths_A": [3.294, 3.294, 3.294], "face": "(100)", "cells_in_the_ending": 1, "outer_planes_before_relaxing": "Nb, Nb at 1.6 Å", "note": "The lattice lengths are the unstrained crystal's, and the bare levels the strained film's.", "bare_work_function_eV": 3.61}, "fit": "5 cells of Nb(100) on 2 of ZnGeN₂(010), with [02-1] along [101], in 56.4 Å² and 131 atoms; the film is strained by +4.4% and −0.5% in the plane and −2.0% along its normal", "values": {"electron_barrier_eV": 0.91, "hole_barrier_eV": 2.35, "work_of_separation_J_per_m2": 3.28, "shortest_distance_across_A": 2.0, "interface_dipole_eV": -1.0}, "standard_errors": {"work_of_separation_J_per_m2": 0.04, "interface_dipole_eV": 0.02}, "definitions": {"electron_barrier_eV": "The substrate's conduction edge less the Fermi level.", "hole_barrier_eV": "The Fermi level less the substrate's valence edge.", "work_of_separation_J_per_m2": "The energy to part the interface into two relaxed slabs, with the film still strained.", "shortest_distance_across_A": "The shortest distance between an atom of the substrate and one of the film.", "interface_dipole_eV": "How far joining raises the film's levels against the substrate's, from where a common vacuum level puts them.", "standard_errors": "Rough allowances for tied endings, a field in a slab, charge in r²SCAN's bands or a semimetal's gap on the k-mesh. They aren't statistical, and leave out the method's own error."}, "search": ["the learned potential PET-MAD, with D3's dispersion, relaxed 32 placings of 2 pairs of endings, and has a work of separation of 3.39 J/m² for this one", "ZnGeN₂ ends, before relaxing and in one cell of its face, in ZnGeN₂, ZnGeN₂ at 1.7 Å"], "other_endings": ["in the same DFT with ZnGeN₂ ending in another arrangement of the same planes, which ranks 0.14 J/m² behind: electron barrier 0.91 eV, hole barrier 2.36 eV, dipole −0.96 eV and work of separation 3.20 J/m², with a bare ionisation energy of 6.92 eV for ZnGeN₂ and Nb–N nearest across (its joined cell's furthest atom, of Zn, moved 0.98 Å)", "another pair of endings ties with the first, in this ranking or in the potential's alone, so its values could have come first"], "bonding": "shortest distance across 2.00 Å (Nb–N, the film's atom first); contacts within 1.17 times their covalent radii and 0.7 Å of both atoms' shortest: Nb–N 10.6 per nm² at 2.00–2.37 Å, Nb–Ge 8.9 per nm² at 2.47–3.03 Å, Nb–Zn 5.3 per nm² at 2.58–3.29 Å", "structure": {"cell_A": [[5.182, 5.439, 0.0], [-5.182, 5.439, 0.0], [0.0, 0.0, 43.2]], "symbols": "N Ge Zn N N Zn Ge N N Ge Zn N N Zn Ge N N Ge Zn N N Zn Ge N N Ge Zn N N Zn Ge N N Ge Zn N N Zn Ge N N Ge Zn N N Zn Ge N N Ge Zn N N Zn Ge N N Ge Zn N N Zn Ge N N Ge Zn N N Zn Ge N N Ge Zn N N Zn Ge N N Ge Zn N N Zn Ge N N Ge Zn N N Zn Ge N Nb Nb Nb Nb Nb Nb Nb Nb Nb Nb Nb Nb Nb Nb Nb Nb Nb Nb Nb Nb Nb Nb Nb Nb Nb Nb Nb Nb Nb Nb Nb Nb Nb Nb Nb", "substrate_atoms": 96, "positions_from_the_learned_potential_A": [[-2.02, 7.71, 7.03], [-2.68, 6.15, 7.48], [-0.15, 2.15, 7.34], [-4.43, 5.84, 7.31], [3.33, 5.06, 8.68], [2.58, 3.21, 8.73], [0.01, 10.46, 8.78], [0.55, 3.25, 8.89], [-4.63, 5.97, 10.31], [-0.01, 7.75, 10.4], [-2.59, 5.9, 10.44], [-1.87, 7.81, 10.48], [0.73, 3.08, 11.91], [0.0, 4.99, 12.0], [2.59, 3.14, 12.0], [3.15, 4.91, 12.1], [-2.03, 7.63, 13.51], [-2.59, 5.86, 13.61], [0.0, 2.27, 13.61], [-4.45, 5.8, 13.7], [3.32, 5.08, 15.12], [2.6, 3.17, 15.21], [-0.0, 10.46, 15.21], [0.56, 3.25, 15.31], [-4.62, 5.97, 16.72], [-0.0, 7.74, 16.82], [-2.59, 5.89, 16.82], [-1.86, 7.8, 16.91], [0.73, 3.08, 18.33], [0.0, 4.99, 18.42], [2.59, 3.14, 18.42], [3.15, 4.91, 18.52], [-2.03, 7.63, 19.93], [-2.59, 5.86, 20.0], [0.0, 2.28, 20.05], [-4.45, 5.82, 20.11], [3.31, 5.07, 21.56], [2.58, 3.19, 21.67], [-0.02, 10.49, 21.6], [0.56, 3.24, 21.8], [0.56, 0.61, 23.08], [0.05, 7.7, 23.08], [-2.58, 6.03, 23.07], [-1.77, 7.82, 23.34], [0.2, 3.19, 25.01], [-0.29, 5.23, 24.9], [-1.82, 8.24, 25.19], [3.0, 4.73, 25.12], [-2.02, 2.27, 7.03], [2.5, 6.15, 7.48], [-0.15, 7.59, 7.34], [0.75, 5.84, 7.31], [-1.85, 5.06, 8.68], [-2.6, 3.21, 8.73], [0.01, 5.02, 8.78], [0.55, 8.69, 8.89], [0.55, 5.97, 10.31], [-0.01, 2.31, 10.4], [2.59, 5.9, 10.44], [-1.87, 2.37, 10.48], [0.73, 8.52, 11.91], [0.0, 10.43, 12.0], [-2.59, 3.14, 12.0], [-2.03, 4.91, 12.1], [-2.03, 2.19, 13.51], [2.59, 5.86, 13.61], [0.0, 7.71, 13.61], [0.73, 5.8, 13.7], [-1.86, 5.08, 15.12], [-2.59, 3.17, 15.21], [-0.0, 5.02, 15.21], [0.56, 8.69, 15.31], [0.56, 5.97, 16.72], [-0.0, 2.3, 16.82], [2.6, 5.89, 16.82], [-1.86, 2.36, 16.91], [0.73, 8.52, 18.33], [0.0, 10.43, 18.42], [-2.59, 3.14, 18.42], [-2.03, 4.91, 18.52], [-2.03, 2.19, 19.93], [2.59, 5.85, 20.03], [-0.01, 7.69, 19.99], [0.73, 5.8, 20.13], [-1.85, 5.07, 21.5], [-2.58, 3.18, 21.57], [0.01, 5.0, 21.63], [0.58, 8.73, 21.65], [0.55, 5.92, 23.15], [-0.07, 2.35, 23.32], [2.6, 5.73, 23.37], [-1.93, 2.25, 23.21], [0.74, 8.45, 24.61], [-4.49, 5.04, 24.74], [-2.57, 3.05, 24.73], [-2.34, 4.96, 24.78], [-1.47, 2.93, 36.17], [-3.55, 4.02, 34.75], [-2.51, 6.2, 33.11], [-3.55, 4.02, 31.48], [-2.49, 6.15, 29.82], [-3.57, 4.02, 28.2], [-2.54, 5.99, 26.51], [0.6, 7.28, 36.17], [-1.48, 8.37, 34.75], [4.74, 5.11, 33.11], [-1.48, 8.37, 31.48], [4.71, 5.07, 29.9], [-1.49, 8.37, 28.16], [4.21, 5.29, 26.66], [4.74, 5.1, 36.17], [2.67, 6.2, 34.75], [-1.48, 2.94, 33.11], [2.67, 6.2, 31.48], [-1.46, 2.96, 29.9], [2.58, 6.22, 28.39], [-1.1, 2.69, 26.72], [1.64, 4.01, 36.17], [-0.44, 5.11, 34.75], [0.59, 7.29, 33.11], [-0.44, 5.11, 31.48], [0.57, 7.34, 29.83], [-0.44, 5.12, 28.15], [0.64, 7.47, 26.53], [-2.51, 6.19, 36.17], [0.6, 1.84, 34.75], [1.63, 4.02, 33.11], [0.6, 1.85, 31.48], [1.62, 4.01, 29.87], [0.64, 1.78, 28.39], [1.5, 3.95, 26.48]], "relaxed_positions_A": [[-2.02, 7.71, 7.03], [-2.68, 6.15, 7.48], [-0.15, 2.15, 7.34], [-4.43, 5.84, 7.31], [3.33, 5.06, 8.68], [2.58, 3.21, 8.73], [0.01, 10.46, 8.78], [0.55, 3.25, 8.89], [-4.63, 5.97, 10.31], [-0.01, 7.75, 10.4], [-2.59, 5.9, 10.44], [-1.87, 7.81, 10.48], [0.73, 3.08, 11.91], [0.0, 4.99, 12.0], [2.59, 3.14, 12.0], [3.15, 4.91, 12.1], [-2.03, 7.63, 13.51], [-2.59, 5.86, 13.61], [0.0, 2.27, 13.61], [-4.45, 5.8, 13.7], [3.32, 5.08, 15.12], [2.6, 3.17, 15.21], [-0.0, 10.46, 15.21], [0.56, 3.25, 15.31], [-4.62, 5.97, 16.72], [-0.0, 7.74, 16.82], [-2.59, 5.89, 16.82], [-1.86, 7.8, 16.91], [0.73, 3.08, 18.33], [0.0, 4.99, 18.42], [2.59, 3.14, 18.42], [3.15, 4.91, 18.52], [-2.03, 7.63, 19.93], [-2.6, 5.86, 20.01], [0.01, 2.27, 20.06], [-4.46, 5.82, 20.12], [3.32, 5.07, 21.55], [2.58, 3.18, 21.67], [-0.01, 10.49, 21.64], [0.56, 3.23, 21.81], [0.57, 0.58, 23.16], [0.04, 7.7, 23.06], [-2.58, 6.02, 23.12], [-1.77, 7.84, 23.33], [0.11, 3.21, 25.01], [-0.32, 5.31, 24.89], [-1.84, 8.29, 25.19], [2.89, 4.78, 25.11], [-2.02, 2.27, 7.03], [2.5, 6.15, 7.48], [-0.15, 7.59, 7.34], [0.75, 5.84, 7.31], [-1.85, 5.06, 8.68], [-2.6, 3.21, 8.73], [0.01, 5.02, 8.78], [0.55, 8.69, 8.89], [0.55, 5.97, 10.31], [-0.01, 2.31, 10.4], [2.59, 5.9, 10.44], [-1.87, 2.37, 10.48], [0.73, 8.52, 11.91], [0.0, 10.43, 12.0], [-2.59, 3.14, 12.0], [-2.03, 4.91, 12.1], [-2.03, 2.19, 13.51], [2.59, 5.86, 13.61], [0.0, 7.71, 13.61], [0.73, 5.8, 13.7], [-1.86, 5.08, 15.12], [-2.59, 3.17, 15.21], [-0.0, 5.02, 15.21], [0.56, 8.69, 15.31], [0.56, 5.97, 16.72], [-0.0, 2.3, 16.82], [2.6, 5.89, 16.82], [-1.86, 2.36, 16.91], [0.73, 8.52, 18.33], [0.0, 10.43, 18.42], [-2.59, 3.14, 18.42], [-2.03, 4.91, 18.52], [-2.03, 2.19, 19.93], [2.6, 5.86, 20.04], [-0.01, 7.69, 20.0], [0.73, 5.79, 20.13], [-1.86, 5.08, 21.51], [-2.59, 3.18, 21.58], [-0.0, 4.99, 21.63], [0.58, 8.73, 21.64], [0.54, 5.92, 23.13], [-0.08, 2.33, 23.34], [2.57, 5.74, 23.34], [-1.92, 2.22, 23.17], [0.78, 8.39, 24.58], [-4.45, 4.96, 24.86], [-2.55, 2.97, 24.72], [-2.34, 4.93, 24.84], [-1.61, 3.11, 36.15], [-3.69, 4.21, 34.73], [-2.65, 6.38, 33.09], [-3.69, 4.21, 31.46], [-2.66, 6.34, 29.82], [-3.72, 4.21, 28.23], [-2.47, 6.09, 26.52], [0.46, 7.46, 36.15], [-1.61, 8.56, 34.73], [4.6, 5.3, 33.09], [-1.61, 8.56, 31.46], [4.59, 5.26, 29.87], [-1.6, 8.53, 28.2], [4.06, 5.42, 26.6], [4.61, 5.29, 36.15], [2.53, 6.38, 34.73], [-1.62, 3.12, 33.09], [2.53, 6.38, 31.46], [-1.58, 3.14, 29.92], [2.47, 6.4, 28.4], [-1.34, 2.99, 26.87], [1.5, 4.2, 36.15], [-0.58, 5.29, 34.73], [0.46, 7.47, 33.09], [-0.58, 5.3, 31.46], [0.44, 7.5, 29.82], [-0.48, 5.3, 28.18], [0.5, 7.61, 26.55], [-2.65, 6.37, 36.15], [0.46, 2.03, 34.73], [1.49, 4.21, 33.09], [0.46, 2.03, 31.46], [1.51, 4.17, 29.84], [0.55, 1.92, 28.36], [1.39, 3.9, 26.43]], "largest_force_eV_per_A": 0.04}, "run_times": ["structure search with the learned potential PET-MAD and D3 (131 atoms): 307 s on 16 vCPUs (Intel Xeon).", "r²SCAN+rVV10 potentials and edges of a bulk crystal in our DFT code (16 atoms): 10 s on 16 vCPUs (AMD EPYC).", "HSE06 band edges of a bulk crystal in our DFT code (16 atoms): 16 s on 16 vCPUs (AMD EPYC).", "r²SCAN+rVV10 relaxation of a slab in our DFT code, 5 runs (35 to 131 atoms): 30 to 267 s each on 16 vCPUs (AMD EPYC, Intel Xeon).", "r²SCAN+rVV10 single point of a slab in our DFT code, 5 runs (35 to 131 atoms): 26 to 452 s each on 16 vCPUs (Intel Xeon)."]}